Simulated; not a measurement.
{"material": "amorphous Si₆₂La₃₀Ta₈ oxide", "family": "silicate, aluminate and oxynitride glasses", "design": {"Al": 0, "Mg": 0, "Sr": 0, "La": 30, "Y": 0, "Sc": 0, "Ta": 8, "Ti": 0, "nitrogen": 0}, "nominal_atomic_percent": {"Si": 21.45, "La": 10.38, "Ta": 2.77, "O": 65.4}, "method": "One small cell of this glass, which a learned potential quenched from the melt. r²SCAN in the DFT code relaxed the atoms without spin, in a cell whose volume the potential had set, and HSE06 was run on the result. A gap lies between a cell's highest filled and lowest empty levels at Γ, so tail and defect states count. The formation energy is from the elements' crystals and O₂ and N₂ molecules, with no correction. The quench is many orders of magnitude faster than any real melt's, and the glass has no hydrogen or pores, so a deposited film may be denser or lighter. This composition may crystallise or unmix when it is really melted.", "check_against_measurements": "None of these values has been checked against measurements.", "atoms_in_the_cell": {"La": 8, "O": 51, "Si": 17, "Ta": 2}, "shows_crystalline_order": false, "formation_energy_ev_per_atom": -3.153, "r2scan_gap_ev": 4.194, "hse06_gap_ev": 5.302, "relaxation": {"converged": true, "steps": 10, "energy_change_ev": -0.209, "largest_force_left_ev_per_angstrom": 0.054}, "structure_from_the_learned_potential": {"cubic_cell_side_angstrom": 10.521, "positions_angstrom": {"La": [[2.774, 9.85, 1.371], [5.627, 9.924, 4.704], [2.345, 5.046, 1.337], [5.487, 4.557, 10.211], [10.444, 2.702, 7.578], [8.516, 8.886, 6.878], [7.566, 5.165, 6.379], [4.98, 10.126, 8.428]], "O": [[8.885, 0.816, 7.373], [1.65, 8.046, 9.957], [6.74, 10.45, 9.83], [10.479, 8.287, 7.852], [4.644, 5.071, 2.13], [1.338, 3.816, 5.567], [10.292, 9.954, 9.841], [6.263, 1.619, 6.801], [0.889, 0.672, 1.299], [2.528, 2.984, 3.367], [9.647, 7.306, 10.163], [7.74, 0.283, 5.122], [8.729, 4.68, 9.756], [3.378, 0.709, 10.146], [8.571, 4.758, 3.98], [6.175, 7.448, 2.866], [10.07, 5.086, 6.743], [8.382, 2.928, 6.029], [1.937, 9.068, 5.706], [3.318, 7.927, 7.768], [3.038, 5.362, 3.983], [3.248, 7.501, 2.246], [5.232, 2.384, 3.303], [5.57, 5.174, 4.602], [3.301, 10.274, 3.696], [9.397, 3.892, 1.695], [7.771, 6.692, 8.327], [3.418, 3.374, 0.029], [6.254, 9.093, 6.744], [4.148, 8.632, 10.111], [6.411, 2.948, 0.906], [9.906, 2.248, 10.104], [1.54, 1.206, 5.167], [7.283, 6.401, 0.485], [5.925, 4.135, 7.765], [0.702, 4.522, 10.463], [8.492, 7.104, 5.186], [1.912, 6.395, 6.25], [7.787, 2.395, 3.14], [4.417, 2.188, 8.443], [3.899, 0.193, 6.16], [7.602, 8.85, 1.237], [8.823, 6.956, 2.552], [6.317, 0.476, 1.972], [8.716, 0.595, 1.052], [4.07, 7.656, 5.135], [0.258, 6.002, 4.262], [1.823, 2.288, 8.586], [4.256, 3.133, 5.891], [3.481, 6.066, 9.851], [10.354, 2.698, 3.793]], "Si": [[7.846, 1.424, 6.269], [6.453, 2.108, 2.254], [2.791, 7.751, 6.2], [10.147, 0.728, 0.339], [0.124, 8.402, 9.423], [9.027, 3.387, 3.182], [2.632, 10.476, 5.173], [7.312, 10.356, 0.787], [7.436, 7.392, 1.818], [5.195, 2.818, 7.177], [8.416, 6.328, 9.742], [1.333, 2.643, 4.395], [9.189, 6.298, 3.978], [3.168, 7.577, 9.403], [9.82, 3.817, 0.155], [0.765, 5.387, 5.727], [3.115, 2.165, 9.514]], "Ta": [[4.282, 3.837, 4.115], [4.419, 6.642, 3.397]]}}, "structure_relaxed_by_dft": {"cubic_cell_side_angstrom": 10.521, "positions_angstrom": {"La": [[2.797, 9.896, 1.381], [5.639, 10.074, 4.785], [2.314, 5.1, 1.294], [5.475, 4.574, 10.223], [10.455, 2.768, 7.609], [8.587, 8.987, 6.793], [7.536, 5.209, 6.373], [4.995, 10.131, 8.457]], "O": [[8.914, 0.883, 7.383], [1.633, 8.069, 9.971], [6.795, 10.414, 9.836], [10.469, 8.29, 7.851], [4.609, 5.017, 2.147], [1.314, 3.815, 5.57], [10.216, 9.913, 9.867], [6.256, 1.602, 6.771], [0.889, 0.656, 1.286], [2.526, 2.937, 3.396], [9.663, 7.257, 10.148], [7.801, 0.359, 5.131], [8.754, 4.631, 9.74], [3.399, 0.738, 10.178], [8.579, 4.767, 3.956], [6.184, 7.29, 2.826], [10.066, 5.117, 6.753], [8.35, 3.006, 6.085], [1.894, 9.054, 5.698], [3.285, 7.946, 7.77], [3.038, 5.362, 3.961], [3.268, 7.481, 2.245], [5.267, 2.413, 3.279], [5.542, 5.14, 4.636], [3.266, 10.29, 3.719], [9.473, 3.892, 1.695], [7.748, 6.63, 8.335], [3.431, 3.399, 0.013], [6.299, 9.139, 6.731], [4.131, 8.661, 10.109], [6.461, 2.958, 0.865], [9.881, 2.198, 10.109], [1.509, 1.2, 5.213], [7.32, 6.368, 0.478], [5.909, 4.13, 7.739], [0.722, 4.439, 10.369], [8.476, 7.117, 5.147], [1.903, 6.384, 6.261], [7.802, 2.411, 3.106], [4.424, 2.175, 8.436], [3.857, 0.15, 6.202], [7.552, 8.836, 1.293], [8.87, 6.962, 2.528], [6.304, 0.504, 1.947], [8.718, 0.575, 1.125], [4.028, 7.635, 5.128], [0.255, 6.027, 4.267], [1.823, 2.25, 8.596], [4.259, 3.088, 5.864], [3.463, 6.103, 9.873], [10.35, 2.677, 3.801]], "Si": [[7.868, 1.487, 6.291], [6.468, 2.13, 2.216], [2.763, 7.752, 6.208], [10.129, 0.69, 0.353], [0.108, 8.389, 9.414], [9.046, 3.394, 3.174], [2.606, 10.464, 5.192], [7.318, 10.349, 0.804], [7.454, 7.35, 1.808], [5.195, 2.806, 7.167], [8.44, 6.277, 9.726], [1.329, 2.627, 4.412], [9.193, 6.305, 3.964], [3.146, 7.606, 9.408], [9.844, 3.766, 0.135], [0.751, 5.388, 5.725], [3.127, 2.176, 9.51]], "Ta": [[4.285, 3.84, 4.099], [4.402, 6.645, 3.411]]}}, "run_times": ["a learned potential's quench at 7 K/ps in LAMMPS, 4 melts to a run, 4 runs (396 to 404 atoms): 4,295 to 4,562 s each on 4 vCPUs (AMD EPYC, Intel Xeon).", "a learned potential's quench of 6 small cells in LAMMPS (78 atoms): 255 s on 4 vCPUs (AMD EPYC).", "r²SCAN relaxation, 6 runs (78 to 81 atoms): 31 to 91 s each on 16 vCPUs (AMD EPYC, Intel Xeon).", "r²SCAN single point, 6 runs (78 to 81 atoms): 6 to 22 s each on 16 vCPUs (AMD EPYC, Intel Xeon).", "HSE06 single point, 6 runs (78 to 81 atoms): 14 to 34 s each on 16 vCPUs (AMD EPYC, Intel Xeon)."]}